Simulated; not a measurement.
{"reaction": "Ir(EtCp)(CO) + CH3CH2I → Ir(C2H5)(EtCp)I(CO)", "what": "Oxidative addition in the gas: the metal inserts into the C–I bond of CH3CH2I.", "abbreviations": {"EtCp": "ethylcyclopentadienyl, C7H9"}, "about": "One reaction of two uncharged molecules in the gas. The first is a precursor for atomic layer or chemical vapour deposition, a fragment of one or the product of its earlier exchanges, and the other a co-reactant, etchant, by-product or radical that it may meet. Such reactions run where doses overlap, and are only analogues of those on a surface. The reaction was listed by rule, so the same pair may react faster in another way, and its molecules may never have been made. Each is taken as a monomer, though some, such as BH3 and many of Al's, dimerise. Formulas show which atoms are joined, and no multiple bonds.", "method": {"program": "PySCF 2.15.1, in Gaussian basis sets with density fitting. Elements beyond Kr have scalar-relativistic core potentials, and lighter ones no relativity.", "search": "The learned potential OrbMol-v2 searched each molecule's shapes, conformers and spins. It sought the path from random guesses with the bonds half made, and by drawing the free molecules together, and followed each saddle down on both sides. Isomers of one complex are taken to interconvert freely.", "structures": "The lowest few forms of each molecule and the lowest path's saddles were relaxed in ωB97X-D3(BJ), in def2-TZVP with def2-SVP on C and H. So were that path's intermediates, and the reactants' complex and the deepest one where the potential binds them by over 34 kJ/mol, in one whole spin. That functional also gave the harmonic vibrations (by finite differences), the dipoles, the Mayer bond orders and the Hirshfeld charges, whose free atoms are spherical, spin-restricted Hartree–Fock ones.", "energies": "Single points on those structures in def2-TZVPD, with no counterpoise correction. ωB97M-V is the main method, and each molecule has the spin that is lowest in it. Open shells are unrestricted, and so is a singlet saddle, pair's complex or molecule with a partly filled d shell, where ωB97X-D3(BJ) finds that lower. Those states were tested for stability only in that functional, from which the others start. The d⁰ molecules of Cr, Ru and Os were tested too, unless a doubt says otherwise, but are taken as open shells only where all four functionals prefer that by 8 kJ/mol or more, since exact exchange favours it. Other singlet molecules are restricted and untested. r²SCAN has no exact exchange, and usually puts barriers too low. Spin–orbit coupling is left out, but for the levels of free O, OH and halogen atoms, which are from separate first-order PBE0 runs in our DFT code.", "thermal_terms": "Ideal gases at 1 bar, of rigid rotors with unscaled harmonic vibrations, each in one conformer. The entropy of modes under about 100 cm⁻¹ is damped by Grimme's formula. All the methods share these terms.", "rates": "Transition-state theory from the free reactants over each saddle, with Eckart's tunnelling. That is in series with their meeting, as hard spheres 5 Å across, and with the products' parting, by detailed balance with such a meeting (or for a single product, with its falling apart at kT/h). They're forward rates, in the limit of high pressure, with any complex in a steady state. An error of 10 kJ/mol changes one eightfold at 300 °C. The shared entropies' error can be tenfold too, and isn't in the spread."}, "known_errors": ["Against measurements on small molecules, ωB97M-V missed three of our five marks. Its reaction enthalpies are off by 7 kJ/mol on average (8%) in 27 cases with no transition metal, which passed, and by 20 (24%) in 14 with one, which missed. Its 16 rates of abstraction are off threefold on average, which passed. Its 12 other rates are off twentyfold, and their changes between like cases by 106%, which missed. The worst are its only two of transition metals: Ti(NMe2)4 with NH3 is ten million times too slow, for no known reason, and Fe(CO)4 with H2, which changes spin, 20,000 times too fast. Its 20 activation energies are off by 7 kJ/mol (42%), which missed. In that order CCSD(T), which lacks that Ti case, is off by 6%, 16%, elevenfold, eightfold and 21%. Four more cases have no calculated rate. Nearly all the rates are of silanes and germanes, and none is of Mo, W, Ru, Rh or Ir, nor of an exchange between centres, a silylation, an addition to an oxo or a transfer of O.", "In 47 random cases with a rate, most of them small, a separate search from other random starts gave one over ten times higher in 1 (2%), by 300,000 times, and over ten times lower in 2.", "DFT refines only the potential's lowest saddle for a stage, unless that fails. "], "molecules": {"Ir(EtCp)(CO)": {"spin": "triplet", "other_spins_over_it_kJ_mol": {"singlet, as one determinant that mixes spins (⟨S²⟩ is 0.46 in ωB97M-V), so the pure spin's gap can be twice this": {"ωB97M-V": 6.8, "PW6B95-D3(BJ)": 3.1, "PBE0-D3(BJ)": 6.2, "r²SCAN-D4": 9.1}}, "charges_e": ["Ir +0.02"], "dipole_D": 3.22, "symmetry_number": 1}, "CH3CH2I": {"spin": "singlet", "reacting_bonds": ["C–I 2.13 Å, order 1.03"], "charges_e": ["C -0.08"], "dipole_D": 1.91, "symmetry_number": 1}, "Ir(C2H5)(EtCp)I(CO)": {"spin": "singlet", "reacting_bonds": ["Ir–C 2.11 Å, order 0.89", "Ir–I 2.63 Å, order 0.80"], "charges_e": ["Ir +0.17"], "dipole_D": 5.57, "symmetry_number": 1}}, "the_parted_bond_in_the_product": "C–I 3.27 Å, order 0.02", "reaction_enthalpy_at_298_K_kJ_mol": {"ωB97M-V": -272.9, "PW6B95-D3(BJ)": -266.8, "PBE0-D3(BJ)": -269.6, "r²SCAN-D4": -260.6, "range": "12.3 kJ/mol, 5% of their mean size", "signs": "agree"}, "of_which_zero_point_kJ_mol": 7.6, "reaction_entropy_at_298_K_J_mol_K": -206.6, "ωB97M-V_reaction_free_energy_at_1_bar_kJ_mol": {"100 °C": -195.3, "200 °C": -174.1, "300 °C": -153.1, "400 °C": -132.1}, "paths": [{"whole_spin": "singlet", "tries": 208, "path": "The lowest found. A lower one may exist.", "stages": [{"saddle_between": "the reactants' complex and the product, by descents in DFT", "imaginary_mode_cm-1": "471i", "enthalpy_over_the_free_reactants_at_298_K_kJ_mol": {"ωB97M-V": -28.2, "PW6B95-D3(BJ)": -43.2, "PBE0-D3(BJ)": -43.0, "r²SCAN-D4": -43.2, "range": "15.0 kJ/mol, 38% of their mean size", "signs": "agree"}, "of_which_zero_point_kJ_mol": 0.6, "entropy_at_298_K_J_mol_K": -199.1, "parting": ["C–I 2.42 Å, order 0.70"], "forming": ["Ir–C 2.77 Å, order 0.24", "Ir–I 2.64 Å, order 0.56"], "charge_on_the_first_reactants_atoms_e": -0.11, "structure_Å": "Ir 0.00 0.00 0.00; C -2.46 0.47 2.82; H -2.80 0.41 1.78; H -2.48 -0.55 3.24; H -3.18 1.08 3.39; C -1.06 1.08 2.90; H -1.07 2.11 2.53; H -0.74 1.14 3.96; C 0.00 0.32 2.15; C 1.23 0.90 1.62; H 1.48 1.96 1.66; C 2.03 -0.14 1.11; H 3.01 -0.04 0.64; C 1.31 -1.37 1.31; H 1.65 -2.35 0.98; C 0.11 -1.11 2.03; H -0.61 -1.85 2.35; C -1.38 1.01 -0.64; O -2.26 1.64 -1.06; C 0.50 1.18 -3.52; H -0.43 1.62 -3.15; H 1.15 2.01 -3.87; H 0.27 0.53 -4.38; C 1.24 0.45 -2.43; H 2.10 -0.15 -2.77; H 1.53 1.10 -1.61; I -0.07 -1.56 -2.12"}]}, {"whole_spin": "triplet", "tries": 312, "path": "None was found, which doesn't show that the reaction is slow.", "lowest_complexes_found": [{"what": "the reactants' complex", "enthalpy_over_the_free_reactants_at_298_K_kJ_mol": {"ωB97M-V": -16.3, "PW6B95-D3(BJ)": -20.5, "PBE0-D3(BJ)": -19.9, "r²SCAN-D4": -17.9, "range": "4.2 kJ/mol, 23% of their mean size", "signs": "agree"}, "entropy_at_298_K_J_mol_K": -165.8, "parting": ["C–I 2.13 Å, order 1.02"], "forming": ["Ir–C 3.65 Å, order 0.00", "Ir–I 3.04 Å, order 0.25"], "charge_on_the_first_reactants_atoms_e": -0.11, "spin_on_them": 1.76}]}], "rates": {"whole_spin": "singlet", "caution": "Some of these results are doubtful; see the notes after them.", "°C": [100, 200, 300, 400], "log10_rate_constant_cm3_per_molecule_and_s": {"ωB97M-V": [-13.0, -13.7, -14.1, -14.4], "PW6B95-D3(BJ)": [-10.9, -12.0, -12.8, -13.3], "PBE0-D3(BJ)": [-10.9, -12.1, -12.8, -13.3], "r²SCAN-D4": [-10.9, -12.0, -12.8, -13.3], "range": [2.1, 1.7, 1.3, 1.1]}, "ωB97M-V_log10_chance_per_collision": [-3.3, -4.1, -4.6, -4.9], "ωB97M-V_limited_at_300_°C_by": "a saddle", "ωB97M-V_tunnelling_factor_at_the_highest_saddle": [1.0, 1.0, 1.0, 1.0], "notes_on_the_results": {"caution": ["The triplet path has no rate, and may lie lower, so the real rate may be far higher than the one given."]}}, "doubts": ["A single product has to lose its energy in collisions, so at a reactor's low pressure the rate can be far lower, or the product may fall apart in another way.", "An open 5d shell has strong spin–orbit coupling, which is left out, and can move these energies by tens of kJ/mol.", "Only side-on paths were sought, and none by attack on the carbon's back or by radicals.", "Some of these results are doubtful; see the notes after them."], "notes_on_the_results": {"doubts": ["The rate is the singlet path's, which the reactants in their lowest spins can reach only by a change of spin. That crossing wasn't calculated, and can make it far slower.", "Its highest saddle lies below the free reactants in electronic energy, where transition-state theory overstates the rate. No barrier was sought on the way into the complex before it.", "The triplet path has no rate, and may lie lower, so the real rate may be far higher than the one given."]}, "run_times": ["search over shapes, conformers and spins, with the learned potential OrbMol-v2, 2 runs (8 to 19 atoms): 19 to 243 s each on 4 vCPUs (AMD EPYC).", "ωB97X-D3(BJ) relaxations and vibrations, and single points in four functionals, in PySCF, 2 runs (19 to 27 atoms): 2,675 to 4,344 s each on 16 vCPUs (AMD EPYC).", "ωB97X-D3(BJ) relaxations and vibrations, and single points in four functionals, in PySCF (8 atoms): 100 s on 4 vCPUs (AMD EPYC).", "search over shapes, conformers and spins, with the learned potential OrbMol-v2 (27 atoms): 199 s on 16 vCPUs (AMD EPYC).", "search for a reaction's path, with the learned potential OrbMol-v2, 4 runs (27 atoms): 1,174 to 3,128 s each on 16 vCPUs (AMD EPYC).", "ωB97X-D3(BJ) saddle search and vibrations, and single points in four functionals, in PySCF (27 atoms): 7,079 s on 16 vCPUs (AMD EPYC).", "ωB97X-D3(BJ) relaxation of a complex, its vibrations, and single points in four functionals, in PySCF (27 atoms): 6,871 s on 16 vCPUs (AMD EPYC)."]}